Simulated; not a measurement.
{"property": "migration barrier, by several methods", "host": "InGaAs2", "host_structure": "ordered zinc-blende", "defect": "interstitial Ag", "charge": 1, "unpaired_electrons": 0, "definition": "The highest point of the lowest path that was found on which the guest can travel without end in at least one direction, counted from the defect's lowest form (a form is a relaxed local minimum), at a fixed charge and spin. As for diffusion in equilibrium, the path needn't pass through that form, though a guest that starts there has to get out of it first. The guest may take a host atom's site while that atom stays beside it (within 3.3 Å for the lowest form, unless the path has a lower one, and about 4.7 Å on the way, or 0.3 Å more in the larger cell). It leaves out the energy to form the defect, and any trapping at others. That path is r²SCAN's, for travel in all three dimensions, to within about 0.05 eV. A rough first look in r²SCAN tried the charges +2, +1 and 0, and set aside +2 and 0, for which it had no lowest form that held its carriers. This one was taken as the only one left. It needn't be the stable one at a given Fermi level.", "in_every_method": "The structures are r²SCAN's, in fixed supercells on the host's r²SCAN lattice, and the other methods' values are at those. A method shares the doubts of those that it builds on. There is no zero-point, thermal or spin–orbit term, and the two functionals have no added dispersion term. The values are for supercells with no spin polarisation, and a state with opposite moments on two parts of the defect can be lower. A charged cell has a uniform background, and no correction, which would nearly cancel in a barrier.", "check_against_measurements": "The measured barriers were of guests and vacancies, mostly in silicon, all under 2.1 eV, and none of a halogen. RPA+ and CCSD(T) came no nearer than r²SCAN. The search can miss a lower form or path, which no later method would mend, and a measured barrier can include trapping or be along a harder direction.", "methods": [{"method": "r²SCAN", "program": "dft", "how": "Plane-wave PAW DFT, on the host's r²SCAN lattice, with the supercell fixed and all atoms free. Forms were relaxed from many starts and joined by climbing-image elastic bands, in r²SCAN at 420 eV, in 64 sites with 2×2×2 k-points. The search then went on from its low forms and hops in 144 sites with one mean-value k-point. In all it took 81 relaxations and 25 bands in r²SCAN. r²SCAN's barrier is from single points on the deciding structures, at 520 eV with 2×2×2 k-points. Those runs were made earlier, and aren't among the times below.", "known_error": "It missed 20 measured barriers in covalent semiconductors by 0.11 eV on average (at worst 0.75 too low).", "barrier_eV": 0.32}, {"method": "HSE06", "program": "dft", "how": "r²SCAN's value, plus the change from r²SCAN to HSE06 in self-consistent single points, in 64 sites at 520 eV with 2×2×2 k-points.", "known_error": "It missed 20 measured barriers in covalent semiconductors by 0.14 eV on average (at worst 0.76 too low).", "barrier_eV": 0.37}, {"method": "RPA+ on r²SCAN's orbitals", "program": "dft", "how": "r²SCAN's value, plus the change from r²SCAN to exact exchange with random-phase correlation and a local short-range correction, evaluated once on r²SCAN's orbitals. That is for the whole cell of 64 sites at 500 eV, without the cores' correlation, at the one k-point (½, ½, 0).", "known_error": "It missed 19 measured barriers in covalent semiconductors by 0.11 eV on average (at worst 0.78 too low). Another k-point moved its change by up to 0.24 eV in a test with a small gap, and by 0.03 or less in four others.", "barrier_eV": 0.35, "each_run_with_its_scf": ["36.7 minutes on 32 vCPUs, with 28 GiB", "36.3 minutes on 32 vCPUs, with 28 GiB"]}, {"method": "RPA+ on HSE06's orbitals", "program": "dft", "how": "HSE06's value, plus the change from HSE06 to exact exchange with random-phase correlation and a local short-range correction, evaluated once on HSE06's orbitals. That is for the whole cell of 64 sites at 500 eV, without the cores' correlation, at the one k-point (½, ½, 0).", "known_error": "It missed 20 measured barriers in covalent semiconductors by 0.11 eV on average (at worst 0.77 too low). Other k-points moved its change by up to 0.05 eV in five hops in Si and Ge.", "doubts": ["Some of these results are doubtful; see the notes after them."], "barrier_eV": 0.35, "each_run_with_its_scf": ["61.4 minutes on 60 vCPUs, with 50 GiB", "43.4 minutes on 60 vCPUs, with 49 GiB"], "notes_on_the_results": {"doubts": ["The program warned of gap_may_close, as given below."]}}, {"method": "CCSD(T) embedded in RPA+", "program": "dft", "how": "The value in RPA+ on HSE06's orbitals, plus the change when coupled cluster with singles, doubles and perturbative triples replaces it for a region around the defect, in the same cell and at the same k-point. It keeps about 8 to 11 virtual natural orbitals for each occupied one, with an MP2 correction for more. The rest of the crystal stays in RPA+.", "known_error": "It missed 20 measured barriers in covalent semiconductors by 0.11 eV on average (at worst 0.73 too low). A larger region or more virtual orbitals moved it by up to 0.03 eV in five simple closed-shell hops.", "why_null": "It wasn't run, since a region of whole shells, with all the nearest neighbours of the atoms that change, would have over about 48 occupied orbitals, the limit that was set for these machines' memory.", "barrier_eV": null}], "warnings_in_those_runs": {"gap_may_close": "In an SCF for embedding: The band gap may be spurious or overestimated because this calculation uses exact exchange with too few k-points."}, "structures": {"about": "r²SCAN's places in the smaller cell, in Å, of the atoms near the change, at the minimum and then at the saddle, where like atoms are paired by nearness. The saddle needn't lie beside the minimum, so the arrows needn't show a single hop, and an atom's periodic image may be nearer to the guest than the place that is shown.", "unit_cell_ang": [[4.153, 0.0, 0.0], [0.0, 4.153, 0.0], [0.0, 0.0, 5.924]], "supercell_ang": [[0.0, 0.0, 11.847], [8.305, 8.305, 5.924], [-8.305, 8.305, -5.924]], "atoms": ["Ag 0.00 0.00 0.00 → 0.00 -1.21 0.90", "Ga 0.00 0.01 3.02 → 0.00 0.11 3.13", "As 2.13 0.01 1.65 → 2.17 0.05 1.63", "As -2.14 0.00 1.65 → -2.18 0.05 1.63", "As 0.00 -2.13 -1.65 → 0.00 -2.10 -1.62", "In 2.13 -2.12 0.00 → 2.32 -2.14 -0.09", "In -2.13 -2.12 0.00 → -2.32 -2.14 -0.09", "As 0.00 2.14 -1.65 → 0.00 2.06 -1.59", "In 2.12 2.13 0.00 → 2.08 2.08 -0.01", "In -2.13 2.13 0.00 → -2.09 2.08 -0.01", "Ga -0.01 0.01 -3.02 → 0.00 -0.01 -2.95"]}, "run_times": ["r²SCAN single point, in the DFT code, 2 runs (65 atoms): 38 to 41 s each on 16 vCPUs (AMD EPYC).", "HSE06 single point, in the DFT code, 2 runs (65 atoms): 235 to 236 s each on 16 vCPUs (AMD EPYC).", "RPA+ single point on r²SCAN's orbitals, in the DFT code, 2 runs (65 atoms): 2,179 to 2,202 s each on 32 vCPUs (AMD EPYC).", "RPA+ single point on HSE06's orbitals, in the DFT code, with no result, 2 runs (65 atoms): 1,173 to 1,193 s each on 32 vCPUs (AMD EPYC).", "RPA+ single point on HSE06's orbitals, in the DFT code, 2 runs (65 atoms): 2,602 to 3,683 s each on 60 vCPUs (Intel Xeon)."]}